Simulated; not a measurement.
{"material": "Ia-3d Y₃Al₅O₁₂(100) on Ibam SiSe₂(010)", "family": "junctions of semiconductors and insulators", "design": {"substrate": "SiSe2", "film": "Y3Al5O12", "fit": 1}, "method": "One abrupt interface between two stoichiometric slabs in vacuum, at 0 K, with the film strained to the substrate. Indices are on the axes of each space group's standard setting. Each crystal was relaxed beforehand in r²SCAN+rVV10 in VASP. The learned potential PET-MAD ranked its faces and endings, and with D3 chose the arrangement, and but for magnetic metals and some other magnets set the film's thinning and inner displacements and each slab's far face, which DFT holds as they are. r²SCAN+rVV10 in our DFT code (PAW, 480 eV, dipole correction) relaxed up to 6 Å on each side of the interface, and the same atoms of each slab alone, for up to three pairs of endings. The values are those of the pair with the highest work of separation less the cost of its two cuts, which is the potential's less what the bare slabs gain in DFT. Band edges are those of the unstrained bulk crystals in HSE06, plus any spin–orbit shift from r²SCAN in VASP, lined up by the atoms' potentials in each slab's middle, and followed to the interface along any field there.", "check_against_measurements": {"summary": "The valence offsets were compared with published measurements on 103 pairs, whatever face was measured, and the conduction offsets on 40, many of them derived from measured gaps. They were 0.91 and 0.93 eV off (root mean square). Half of the valence offsets were within 0.38 eV, but 19 missed by over 1 eV, and the worst by 3.9 eV. Sorted afterwards, those with a face that is said to be made neutral by a partly filled plane, or with a warning of a field, did no better than predicting no change, and those with a gap of over 6 eV were about 1.2 eV off. The work and the dipole are unchecked. About a fifth of the library was added after this comparison: most of its magnets, ordered alloys and semimetals, every crystal of over 24 atoms, and those with Pr, Nd or a noble gas.", "properties": {"valence offset": {"bar": "missed, with a mean error in a change of 0.92 eV, against a bar of 0.35 and 1.76 for predicting no change", "least_change_taken_as_resolved": "0.95 eV"}, "conduction offset": {"bar": "missed, with a mean error in a change of 0.70 eV, against a bar of 0.35 and 1.42 for predicting no change", "least_change_taken_as_resolved": "0.95 eV"}}}, "known_limit": "Our DFT code often warns that a k-mesh, which is shifted off Γ, lacks the crystal's symmetry. For 107 bulk crystals with that warning, the HSE06 gaps were within 0.1 eV of VASP's. Its effect on the slabs is untested.", "warnings": ["Only those faces of Y₃Al₅O₁₂ that have small cells were tried, so it may have one of lower energy.", "Nothing tests how far the two crystals would react in time, or whether this interface could be grown. Other faces, endings or oxygen contents can give very different values."], "caution": "Some of these results are doubtful; see the notes after them.", "substrate": {"formula": "SiSe2", "space_group": "Ibam", "lattice_lengths_A": [6.008, 9.642, 5.851], "face": "(010)", "cells_in_the_ending": 1, "outer_planes_before_relaxing": "Se₂, Si₂ at 1.2 Å, Se₂ at 2.4 Å", "on_the_relaxed_bare_face": "each element's outermost atom lies at a depth of 0.0 Å for Se and 1.2 Å for Si", "hse06_gap_eV": 2.66, "r2scan_rvv10_gap_without_spin_orbit_coupling_eV": 2.04, "spin_orbit_coupling_included": true, "bare_ionisation_energy_eV": 6.21, "bare_electron_affinity_eV": 3.55}, "film": {"formula": "Y3Al5O12", "space_group": "Ia-3d", "lattice_lengths_A": [11.98, 11.98, 11.98], "face": "(100)", "cells_in_the_ending": 1, "outer_planes_before_relaxing": "YAlO, O₃ at 0.6 Å, O₈ at 1.3 Å, Y₄Al₈ at 1.8 Å (the cut goes through a plane of Y₂Al₂O₄, and leaves it partly filled, with YAlO)", "on_the_relaxed_bare_face": "each element's outermost atom lies at a depth of 0.0 Å for O, 0.2 Å for Y and 0.7 Å for Al", "note": "The lattice lengths are the unstrained crystal's, and the bare levels the strained film's.", "hse06_gap_eV": 6.25, "r2scan_rvv10_gap_without_spin_orbit_coupling_eV": 5.06, "spin_orbit_coupling_included": true, "bare_ionisation_energy_eV": 7.79, "bare_electron_affinity_eV": 1.55}, "fit": "1 cell of Y₃Al₅O₁₂(100) on 4 of SiSe₂(010), with [010] along [001], in 140.6 Å² and 376 atoms; the film is strained by +0.3% and −2.3% in the plane and +0.8% along its normal", "values": {"valence_offset_eV": -1.02, "conduction_offset_eV": 2.57, "work_of_separation_J_per_m2": 0.42, "shortest_distance_across_A": 2.51, "interface_dipole_eV": 0.56, "alignment": "straddling (type I), with the lower conduction edge in SiSe₂ and the higher valence edge in SiSe₂"}, "standard_errors": {}, "definitions": {"valence_offset_eV": "The film's valence edge less the substrate's.", "conduction_offset_eV": "The film's conduction edge less the substrate's.", "work_of_separation_J_per_m2": "The energy to part the interface into two relaxed slabs, with the film still strained.", "shortest_distance_across_A": "The shortest distance between an atom of the substrate and one of the film.", "interface_dipole_eV": "How far joining raises the film's levels against the substrate's, from where a common vacuum level puts them."}, "search": ["the learned potential PET-MAD, with D3's dispersion, relaxed 32 placings, and has a work of separation of 0.52 J/m² for this one", "SiSe₂ ends, before relaxing and in one cell of its face, in Se₂, Si₂ at 1.2 Å, Se₂ at 2.4 Å", "Y₃Al₅O₁₂ ends, before relaxing and in one cell of its face, in YAlO, O₃ at 0.6 Å, O₈ at 1.3 Å, Y₄Al₈ at 1.8 Å (the cut goes through a plane of Y₂Al₂O₄, and leaves it partly filled, with YAlO)"], "other_endings": [], "bonding": "shortest distance across 2.51 Å (Al–Se, the film's atom first); contacts within 1.17 times their covalent radii and 0.7 Å of both atoms' shortest: Al–Se 0.7 per nm² at 2.51 Å, Y–Se 3.6 per nm² at 2.98–3.61 Å", "structure": {"cell_A": [[11.702, 0.0, 0.0], [0.0, 12.015, 0.0], [0.0, 0.0, 53.76]], "symbols": "Se Se Si Si Se Se Se Se Si Si Se Se Se Se Si Si Se Se Se Se Si Si Se Se Se Se Si Si Se Se Se Se Si Si Se Se Se Se Si Si Se Se Se Se Si Si Se Se Se Se Si Si Se Se Se Se Si Si Se Se Se Se Si Si Se Se Se Se Si Si Se Se Se Se Si Si Se Se Se Se Si Si Se Se Se Se Si Si Se Se Se Se Si Si Se Se O Y Al O O O O O O O O O O O Y Y Y Y Al Al Al Al Al Al Al Al O O O O O O O O O O O O Y Y Al Al O O O O O O O O O O O O Y Y Y Y Al Al Al Al Al Al Al Al O O O O O O O O O O O O Y Y Al Al O O O O O O O O O O O O Y Y Y Y Al Al Al Al Al Al Al Al O O O O O O O O O O O O Y Y Al Al O O O O O O O O O O O O Y Y Y Y Al Al Al Al Al Al Al Al O O O O O O O O O O O O Y Y Al Al O O O O O O O O O O O O Y Y Y Y Al Al Al Al Al Al Al Al O O O O O O O O O O O O Y Y Al Al O O O O O O O O O O O O Y Y Y Y Al Al Al Al Al Al Al Al O O O O O O O O O O O O Y Y Al Al O O O O O O O O O O O O Y Y Y Y Al Al Al Al Al Al Al Al O O O O O O O O O O O Y Al O", "substrate_atoms": 96, "positions_from_the_learned_potential_A": [[11.7, 4.27, 6.67], [2.92, 1.77, 6.66], [4.39, 3.01, 7.89], [1.46, 3.01, 7.89], [11.7, 1.74, 9.09], [2.92, 4.28, 9.1], [2.93, 1.28, 11.55], [0.0, 4.73, 11.55], [1.46, 0.0, 12.75], [4.39, 0.0, 12.75], [2.93, 4.73, 13.94], [0.0, 1.28, 13.94], [0.0, 4.29, 16.37], [2.93, 1.72, 16.37], [4.39, 3.0, 17.57], [1.46, 3.0, 17.57], [0.0, 1.72, 18.77], [2.93, 4.29, 18.77], [2.75, 1.27, 21.27], [0.52, 4.44, 22.2], [1.38, 11.69, 22.19], [4.33, 11.87, 22.15], [3.67, 4.65, 24.37], [0.11, 0.52, 23.89], [11.7, 10.27, 6.67], [2.92, 7.78, 6.66], [4.39, 9.02, 7.89], [1.46, 9.02, 7.89], [11.7, 7.75, 9.09], [2.92, 10.29, 9.1], [2.93, 7.29, 11.55], [0.0, 10.73, 11.55], [1.46, 6.01, 12.75], [4.39, 6.01, 12.75], [2.93, 10.73, 13.94], [0.0, 7.29, 13.94], [0.0, 10.29, 16.37], [2.93, 7.73, 16.37], [4.39, 9.01, 17.57], [1.46, 9.01, 17.57], [0.0, 7.73, 18.77], [2.93, 10.29, 18.77], [3.77, 6.63, 21.48], [11.47, 10.73, 20.91], [2.29, 5.72, 22.95], [5.16, 5.81, 23.12], [2.95, 10.11, 22.69], [1.03, 7.41, 23.91], [5.85, 4.27, 6.67], [8.78, 1.77, 6.66], [10.24, 3.01, 7.89], [7.31, 3.01, 7.89], [5.85, 1.74, 9.09], [8.77, 4.28, 9.1], [8.78, 1.28, 11.55], [5.85, 4.73, 11.55], [7.31, 0.0, 12.75], [10.24, 0.0, 12.75], [8.78, 4.73, 13.94], [5.85, 1.28, 13.94], [5.85, 4.29, 16.37], [8.78, 1.72, 16.37], [10.24, 3.0, 17.57], [7.31, 3.0, 17.57], [5.85, 1.72, 18.77], [8.78, 4.29, 18.77], [8.8, 1.4, 21.69], [6.86, 4.45, 22.35], [7.2, 11.99, 22.47], [10.2, 11.8, 22.47], [9.58, 5.52, 24.91], [5.58, 0.98, 23.69], [5.85, 10.27, 6.67], [8.78, 7.78, 6.66], [10.24, 9.02, 7.89], [7.31, 9.02, 7.89], [5.85, 7.75, 9.09], [8.77, 10.29, 9.1], [8.78, 7.29, 11.55], [5.85, 10.73, 11.55], [7.31, 6.01, 12.75], [10.24, 6.01, 12.75], [8.78, 10.73, 13.94], [5.85, 7.29, 13.94], [5.85, 10.29, 16.37], [8.78, 7.73, 16.37], [10.24, 9.01, 17.57], [7.31, 9.01, 17.57], [5.85, 7.73, 18.77], [8.78, 10.29, 18.77], [9.54, 7.07, 21.72], [5.97, 10.89, 20.91], [8.04, 6.18, 23.21], [11.03, 6.13, 23.16], [8.62, 10.32, 23.36], [6.42, 7.59, 23.99], [5.19, 3.59, 47.1], [3.25, 3.95, 46.78], [4.15, 10.73, 46.41], [3.18, 1.72, 46.43], [2.76, 6.29, 46.5], [9.13, 0.52, 46.54], [6.4, 5.74, 45.87], [0.55, 8.33, 45.82], [11.54, 2.25, 45.72], [5.33, 11.95, 46.14], [10.33, 4.79, 45.58], [2.56, 10.78, 45.83], [4.92, 9.23, 46.04], [7.68, 3.19, 45.47], [7.5, 0.92, 45.37], [4.54, 6.84, 45.38], [10.48, 6.94, 45.12], [1.58, 1.05, 45.17], [6.22, 9.61, 44.88], [0.1, 3.94, 45.05], [11.65, 9.83, 45.07], [6.05, 3.9, 45.6], [10.36, 0.96, 45.46], [1.69, 7.08, 45.33], [7.13, 6.29, 44.44], [4.43, 1.22, 45.3], [1.86, 3.53, 44.91], [10.04, 9.21, 44.87], [7.64, 10.57, 44.83], [4.28, 4.63, 44.85], [5.56, 2.28, 44.57], [11.54, 11.61, 45.06], [0.64, 5.9, 44.54], [6.43, 7.93, 44.35], [8.75, 6.4, 43.96], [9.4, 1.49, 44.01], [3.47, 0.45, 43.98], [2.84, 7.74, 44.11], [3.04, 10.04, 43.71], [9.0, 3.87, 43.97], [8.91, 9.97, 43.79], [3.06, 4.07, 43.74], [5.35, 10.3, 43.43], [0.76, 9.7, 43.42], [6.75, 4.75, 43.44], [11.28, 3.64, 43.34], [7.19, 0.61, 42.86], [4.8, 6.62, 42.76], [1.3, 1.34, 42.84], [10.71, 7.4, 42.8], [2.49, 5.25, 42.56], [8.33, 8.8, 42.55], [3.62, 2.83, 42.58], [9.57, 11.18, 42.62], [0.15, 5.52, 42.18], [5.98, 8.48, 42.08], [6.03, 2.52, 42.34], [0.13, 11.53, 42.13], [3.1, 1.03, 42.23], [8.93, 0.99, 42.28], [3.09, 7.01, 42.23], [8.99, 7.0, 42.17], [0.18, 8.53, 42.19], [5.98, 5.54, 42.08], [6.01, 11.5, 42.23], [0.14, 2.49, 42.17], [3.66, 8.8, 41.83], [9.55, 5.23, 41.8], [2.49, 11.21, 41.85], [8.33, 2.8, 41.9], [10.68, 1.35, 41.54], [1.37, 7.41, 41.59], [4.84, 0.65, 41.6], [7.19, 6.68, 41.52], [0.75, 3.63, 40.99], [5.42, 4.37, 40.98], [11.27, 9.65, 40.99], [6.6, 10.36, 40.99], [3.08, 4.0, 40.69], [8.93, 10.01, 40.69], [8.94, 4.0, 40.71], [3.08, 10.01, 40.71], [9.31, 7.61, 40.42], [8.57, 0.38, 40.42], [2.72, 1.6, 40.42], [3.45, 6.39, 40.42], [0.53, 11.79, 39.8], [6.37, 2.22, 39.8], [5.64, 8.22, 39.8], [11.5, 5.78, 39.8], [4.26, 10.63, 39.56], [7.76, 4.62, 39.56], [10.11, 3.38, 39.56], [1.91, 9.38, 39.56], [1.62, 7.0, 39.19], [10.4, 0.99, 39.19], [4.55, 0.99, 39.19], [7.47, 7.0, 39.19], [0.16, 4.0, 39.19], [6.01, 10.0, 39.19], [6.01, 4.0, 39.19], [0.16, 10.0, 39.19], [4.54, 7.0, 39.19], [7.48, 1.0, 39.19], [1.62, 1.0, 39.19], [10.39, 7.0, 39.19], [7.76, 9.38, 38.82], [4.26, 3.38, 38.82], [1.91, 4.62, 38.82], [10.11, 10.63, 38.82], [11.49, 8.22, 38.58], [5.65, 5.78, 38.57], [6.38, 11.79, 38.58], [0.52, 2.22, 38.58], [2.71, 0.38, 37.96], [3.45, 7.61, 37.96], [9.3, 6.39, 37.96], [8.57, 1.6, 37.96], [8.94, 4.0, 37.68], [3.08, 10.01, 37.68], [3.08, 4.0, 37.67], [8.93, 10.01, 37.67], [11.27, 4.37, 37.39], [6.6, 3.63, 37.39], [0.75, 10.36, 37.39], [5.42, 9.65, 37.39], [1.34, 6.64, 36.79], [10.68, 0.62, 36.79], [7.19, 7.38, 36.79], [4.83, 1.36, 36.79], [8.34, 11.22, 36.54], [2.49, 2.79, 36.54], [9.53, 8.79, 36.54], [3.67, 5.21, 36.54], [6.01, 11.51, 36.17], [0.16, 2.49, 36.17], [0.16, 8.5, 36.17], [6.01, 5.51, 36.17], [8.94, 7.0, 36.17], [3.08, 7.0, 36.17], [8.93, 0.99, 36.17], [3.08, 0.99, 36.17], [6.01, 2.51, 36.17], [0.16, 11.5, 36.17], [0.16, 5.49, 36.17], [6.01, 8.52, 36.17], [9.54, 2.79, 35.8], [3.67, 11.22, 35.8], [8.33, 5.21, 35.8], [2.49, 8.79, 35.8], [4.83, 7.37, 35.55], [7.19, 1.37, 35.55], [10.68, 6.63, 35.55], [1.34, 0.63, 35.54], [6.6, 9.64, 34.95], [11.27, 10.37, 34.95], [5.42, 3.64, 34.95], [0.75, 4.36, 34.95], [8.94, 10.0, 34.65], [3.08, 4.0, 34.65], [3.08, 10.01, 34.67], [8.94, 4.0, 34.67], [3.45, 1.6, 34.38], [2.72, 6.39, 34.38], [8.57, 7.61, 34.38], [9.3, 0.38, 34.38], [6.38, 5.78, 33.76], [0.52, 8.23, 33.76], [11.49, 2.22, 33.76], [5.65, 11.79, 33.76], [10.11, 4.63, 33.52], [1.91, 10.62, 33.52], [4.26, 9.39, 33.52], [7.76, 3.37, 33.52], [7.47, 1.0, 33.15], [4.55, 7.0, 33.15], [10.4, 7.0, 33.15], [1.62, 1.0, 33.15], [6.01, 10.01, 33.15], [0.16, 4.0, 33.15], [0.16, 10.01, 33.15], [6.01, 4.0, 33.15], [10.39, 0.99, 33.15], [1.63, 7.01, 33.15], [7.48, 7.0, 33.15], [4.54, 0.99, 33.15], [1.91, 3.37, 32.78], [10.11, 9.39, 32.78], [7.76, 10.63, 32.78], [4.26, 4.63, 32.78], [5.64, 2.22, 32.54], [11.5, 11.79, 32.53], [0.53, 5.78, 32.54], [6.37, 8.23, 32.54], [8.56, 6.39, 31.92], [9.3, 1.6, 31.92], [3.45, 0.38, 31.92], [2.72, 7.61, 31.92], [3.09, 10.0, 31.64], [8.94, 4.0, 31.64], [8.93, 10.01, 31.63], [3.08, 4.0, 31.63], [5.42, 10.37, 31.35], [0.75, 9.64, 31.35], [6.6, 4.36, 31.35], [11.27, 3.64, 31.35], [7.19, 0.63, 30.78], [4.83, 6.65, 30.8], [1.34, 1.35, 30.82], [10.66, 7.35, 30.75], [2.49, 5.22, 30.5], [8.37, 8.78, 30.49], [3.68, 2.78, 30.5], [9.53, 11.22, 30.52], [0.18, 5.49, 30.13], [5.98, 8.52, 30.08], [6.01, 2.5, 30.14], [0.17, 11.52, 30.16], [3.09, 1.02, 30.12], [8.94, 1.01, 30.14], [3.08, 6.98, 30.11], [8.9, 6.97, 30.14], [0.15, 8.49, 30.17], [5.99, 5.51, 30.17], [6.03, 11.5, 30.12], [0.18, 2.49, 30.18], [3.64, 8.79, 29.77], [9.49, 5.21, 29.75], [2.47, 11.22, 29.8], [8.38, 2.81, 29.76], [10.71, 1.36, 29.55], [1.31, 7.37, 29.48], [4.86, 0.65, 29.5], [7.16, 6.64, 29.51], [0.79, 3.62, 29.0], [5.41, 4.36, 29.0], [11.19, 9.62, 28.99], [6.66, 10.34, 28.95], [3.1, 3.98, 28.4], [8.88, 10.02, 28.61], [8.94, 4.0, 28.51], [3.04, 10.01, 28.63], [9.18, 7.62, 28.24], [8.63, 0.38, 28.41], [2.7, 1.57, 28.36], [3.47, 6.42, 28.35], [0.53, 11.77, 27.74], [6.63, 2.32, 27.66], [5.71, 8.2, 27.68], [11.34, 5.74, 27.74], [4.3, 10.57, 27.6], [7.74, 4.73, 27.45], [10.18, 3.33, 27.48], [1.85, 9.49, 27.43], [1.65, 6.96, 27.1], [10.48, 1.11, 27.22], [4.56, 1.01, 27.15], [7.36, 6.89, 27.13], [0.22, 3.9, 27.29], [6.0, 10.06, 26.98], [5.99, 4.04, 27.31], [0.1, 9.97, 27.31], [4.51, 7.02, 27.06], [7.54, 0.95, 27.14], [1.69, 0.94, 27.06], [10.47, 7.11, 27.25], [7.82, 9.65, 26.6], [4.45, 3.21, 26.85], [1.72, 4.76, 26.8], [10.25, 10.68, 26.65], [11.49, 8.28, 26.58], [5.59, 5.72, 26.6], [6.34, 11.84, 26.7], [0.58, 2.22, 26.58], [2.81, 0.22, 25.93], [3.36, 7.69, 25.94], [8.7, 0.66, 25.8], [3.34, 9.97, 25.64], [8.76, 10.88, 25.76], [5.33, 9.76, 25.33]], "relaxed_positions_A": [[11.7, 4.27, 6.67], [2.92, 1.77, 6.66], [4.39, 3.01, 7.89], [1.46, 3.01, 7.89], [11.7, 1.74, 9.09], [2.92, 4.28, 9.1], [2.93, 1.28, 11.55], [0.0, 4.73, 11.55], [1.46, 0.0, 12.75], [4.39, 0.0, 12.75], [2.93, 4.73, 13.94], [0.0, 1.28, 13.94], [0.0, 4.29, 16.37], [2.93, 1.72, 16.37], [4.39, 3.0, 17.57], [1.46, 3.0, 17.57], [0.0, 1.72, 18.77], [2.93, 4.29, 18.77], [2.79, 1.27, 21.28], [0.52, 4.45, 22.14], [1.39, 11.73, 22.21], [4.34, 11.86, 22.18], [3.62, 4.67, 24.39], [0.1, 0.62, 23.87], [11.7, 10.27, 6.67], [2.92, 7.78, 6.66], [4.39, 9.02, 7.89], [1.46, 9.02, 7.89], [11.7, 7.75, 9.09], [2.92, 10.29, 9.1], [2.93, 7.29, 11.55], [0.0, 10.73, 11.55], [1.46, 6.01, 12.75], [4.39, 6.01, 12.75], [2.93, 10.73, 13.94], [0.0, 7.29, 13.94], [0.0, 10.29, 16.37], [2.93, 7.73, 16.37], [4.39, 9.01, 17.57], [1.46, 9.01, 17.57], [0.0, 7.73, 18.77], [2.93, 10.29, 18.77], [3.73, 6.66, 21.48], [11.49, 10.74, 20.93], [2.25, 5.74, 22.95], [5.11, 5.8, 23.11], [2.94, 10.13, 22.7], [0.96, 7.41, 23.88], [5.85, 4.27, 6.67], [8.78, 1.77, 6.66], [10.24, 3.01, 7.89], [7.31, 3.01, 7.89], [5.85, 1.74, 9.09], [8.77, 4.28, 9.1], [8.78, 1.28, 11.55], [5.85, 4.73, 11.55], [7.31, 0.0, 12.75], [10.24, 0.0, 12.75], [8.78, 4.73, 13.94], [5.85, 1.28, 13.94], [5.85, 4.29, 16.37], [8.78, 1.72, 16.37], [10.24, 3.0, 17.57], [7.31, 3.0, 17.57], [5.85, 1.72, 18.77], [8.78, 4.29, 18.77], [8.78, 1.38, 21.66], [6.77, 4.44, 22.29], [7.21, 11.96, 22.48], [10.22, 11.82, 22.47], [9.53, 5.44, 24.79], [5.61, 0.97, 23.7], [5.85, 10.27, 6.67], [8.78, 7.78, 6.66], [10.24, 9.02, 7.89], [7.31, 9.02, 7.89], [5.85, 7.75, 9.09], [8.77, 10.29, 9.1], [8.78, 7.29, 11.55], [5.85, 10.73, 11.55], [7.31, 6.01, 12.75], [10.24, 6.01, 12.75], [8.78, 10.73, 13.94], [5.85, 7.29, 13.94], [5.85, 10.29, 16.37], [8.78, 7.73, 16.37], [10.24, 9.01, 17.57], [7.31, 9.01, 17.57], [5.85, 7.73, 18.77], [8.78, 10.29, 18.77], [9.49, 7.03, 21.65], [5.96, 10.86, 20.94], [8.0, 6.14, 23.16], [10.99, 6.11, 23.11], [8.65, 10.32, 23.34], [6.41, 7.56, 23.96], [5.18, 3.6, 47.11], [3.25, 3.95, 46.79], [4.15, 10.74, 46.42], [3.18, 1.73, 46.43], [2.75, 6.29, 46.5], [9.13, 0.52, 46.54], [6.4, 5.74, 45.88], [0.54, 8.33, 45.83], [11.53, 2.25, 45.73], [5.33, 11.95, 46.14], [10.33, 4.79, 45.58], [2.55, 10.78, 45.84], [4.92, 9.24, 46.05], [7.67, 3.19, 45.47], [7.49, 0.93, 45.38], [4.54, 6.84, 45.38], [10.48, 6.94, 45.13], [1.58, 1.06, 45.18], [6.22, 9.62, 44.89], [0.09, 3.95, 45.05], [11.65, 9.83, 45.08], [6.04, 3.9, 45.6], [10.35, 0.96, 45.47], [1.69, 7.08, 45.34], [7.13, 6.3, 44.45], [4.42, 1.23, 45.31], [1.86, 3.53, 44.92], [10.03, 9.22, 44.87], [7.63, 10.58, 44.83], [4.28, 4.64, 44.86], [5.56, 2.28, 44.57], [11.54, 11.62, 45.07], [0.64, 5.91, 44.54], [6.42, 7.94, 44.35], [8.74, 6.41, 43.96], [9.4, 1.49, 44.02], [3.47, 0.45, 43.98], [2.83, 7.74, 44.11], [3.04, 10.04, 43.72], [9.0, 3.87, 43.98], [8.9, 9.97, 43.79], [3.06, 4.07, 43.74], [5.35, 10.3, 43.43], [0.75, 9.7, 43.43], [6.74, 4.76, 43.44], [11.27, 3.65, 43.35], [7.18, 0.61, 42.87], [4.79, 6.63, 42.77], [1.29, 1.34, 42.85], [10.71, 7.4, 42.8], [2.48, 5.25, 42.56], [8.33, 8.81, 42.55], [3.62, 2.83, 42.59], [9.57, 11.18, 42.63], [0.15, 5.52, 42.19], [5.97, 8.48, 42.09], [6.03, 2.52, 42.35], [0.12, 11.54, 42.14], [3.1, 1.03, 42.24], [8.93, 0.99, 42.28], [3.08, 7.02, 42.24], [8.98, 7.0, 42.17], [0.18, 8.53, 42.19], [5.98, 5.55, 42.09], [6.01, 11.51, 42.23], [0.14, 2.5, 42.17], [3.66, 8.81, 41.84], [9.55, 5.24, 41.81], [2.48, 11.22, 41.86], [8.33, 2.8, 41.91], [10.67, 1.36, 41.54], [1.36, 7.41, 41.59], [4.84, 0.65, 41.61], [7.18, 6.68, 41.52], [0.75, 3.64, 40.99], [5.41, 4.37, 40.99], [11.26, 9.65, 40.99], [6.6, 10.37, 40.99], [3.08, 4.0, 40.7], [8.93, 10.01, 40.7], [8.93, 4.0, 40.71], [3.08, 10.01, 40.71], [9.3, 7.62, 40.43], [8.56, 0.39, 40.43], [2.72, 1.61, 40.42], [3.44, 6.4, 40.42], [0.53, 11.79, 39.8], [6.37, 2.22, 39.81], [5.63, 8.23, 39.8], [11.49, 5.78, 39.81], [4.26, 10.64, 39.57], [7.75, 4.62, 39.56], [10.11, 3.38, 39.57], [1.9, 9.38, 39.57], [1.62, 7.01, 39.19], [10.4, 1.0, 39.19], [4.54, 1.0, 39.19], [7.47, 7.01, 39.2], [0.16, 4.0, 39.2], [6.01, 10.01, 39.19], [6.01, 4.0, 39.19], [0.15, 10.01, 39.19], [4.54, 7.0, 39.19], [7.47, 1.0, 39.19], [1.62, 1.0, 39.19], [10.39, 7.0, 39.19], [7.75, 9.38, 38.82], [4.26, 3.38, 38.82], [1.9, 4.62, 38.82], [10.11, 10.64, 38.82], [11.48, 8.23, 38.58], [5.64, 5.78, 38.58], [6.38, 11.79, 38.58], [0.52, 2.22, 38.58], [2.71, 0.39, 37.96], [3.45, 7.62, 37.96], [9.29, 6.4, 37.96], [8.57, 1.61, 37.96], [8.93, 4.0, 37.69], [3.08, 10.01, 37.69], [3.08, 4.0, 37.68], [8.93, 10.01, 37.67], [11.26, 4.37, 37.4], [6.6, 3.63, 37.4], [0.74, 10.37, 37.4], [5.41, 9.65, 37.39], [1.34, 6.64, 36.8], [10.68, 0.62, 36.8], [7.19, 7.38, 36.8], [4.82, 1.37, 36.8], [8.33, 11.22, 36.54], [2.49, 2.79, 36.54], [9.53, 8.8, 36.54], [3.67, 5.21, 36.54], [6.01, 11.52, 36.17], [0.15, 2.49, 36.18], [0.15, 8.5, 36.17], [6.01, 5.51, 36.17], [8.93, 7.01, 36.17], [3.08, 7.01, 36.17], [8.93, 1.0, 36.17], [3.08, 1.0, 36.17], [6.0, 2.51, 36.17], [0.16, 11.5, 36.17], [0.16, 5.49, 36.17], [6.0, 8.52, 36.17], [9.53, 2.79, 35.81], [3.67, 11.22, 35.81], [8.33, 5.22, 35.81], [2.49, 8.8, 35.81], [4.82, 7.37, 35.55], [7.19, 1.38, 35.55], [10.68, 6.63, 35.55], [1.34, 0.63, 35.55], [6.6, 9.64, 34.95], [11.26, 10.38, 34.95], [5.41, 3.64, 34.95], [0.74, 4.36, 34.95], [8.93, 10.01, 34.66], [3.08, 4.0, 34.66], [3.08, 10.01, 34.67], [8.93, 4.0, 34.67], [3.45, 1.61, 34.39], [2.71, 6.39, 34.39], [8.57, 7.62, 34.38], [9.29, 0.39, 34.39], [6.38, 5.78, 33.77], [0.52, 8.23, 33.77], [11.48, 2.22, 33.76], [5.64, 11.79, 33.77], [10.11, 4.63, 33.53], [1.9, 10.63, 33.53], [4.26, 9.39, 33.53], [7.75, 3.37, 33.53], [7.47, 1.0, 33.15], [4.55, 7.0, 33.16], [10.4, 7.0, 33.15], [1.62, 1.0, 33.16], [6.01, 10.01, 33.16], [0.15, 4.0, 33.15], [0.15, 10.01, 33.15], [6.0, 4.0, 33.15], [10.39, 1.0, 33.15], [1.62, 7.01, 33.15], [7.47, 7.01, 33.15], [4.54, 0.99, 33.15], [1.9, 3.37, 32.78], [10.11, 9.39, 32.78], [7.75, 10.63, 32.78], [4.26, 4.63, 32.78], [5.63, 2.22, 32.54], [11.49, 11.79, 32.54], [0.53, 5.78, 32.54], [6.37, 8.23, 32.54], [8.56, 6.39, 31.92], [9.3, 1.61, 31.92], [3.44, 0.39, 31.92], [2.72, 7.62, 31.92], [3.08, 10.01, 31.65], [8.93, 4.0, 31.65], [8.93, 10.01, 31.64], [3.08, 4.0, 31.64], [5.41, 10.38, 31.36], [0.75, 9.64, 31.36], [6.6, 4.36, 31.36], [11.26, 3.64, 31.35], [7.19, 0.63, 30.77], [4.82, 6.65, 30.78], [1.34, 1.36, 30.8], [10.66, 7.36, 30.73], [2.49, 5.22, 30.49], [8.36, 8.78, 30.49], [3.67, 2.79, 30.49], [9.53, 11.22, 30.51], [0.18, 5.49, 30.16], [5.98, 8.52, 30.11], [6.0, 2.5, 30.16], [0.16, 11.53, 30.18], [3.08, 1.02, 30.13], [8.93, 1.02, 30.15], [3.08, 6.98, 30.12], [8.9, 6.97, 30.16], [0.16, 8.5, 30.18], [5.99, 5.51, 30.18], [6.02, 11.5, 30.12], [0.17, 2.5, 30.18], [3.64, 8.79, 29.76], [9.49, 5.22, 29.74], [2.47, 11.22, 29.79], [8.37, 2.81, 29.75], [10.7, 1.37, 29.54], [1.31, 7.38, 29.47], [4.85, 0.64, 29.5], [7.16, 6.64, 29.51], [0.78, 3.62, 29.0], [5.41, 4.37, 29.0], [11.19, 9.62, 28.98], [6.64, 10.34, 28.94], [3.09, 3.99, 28.4], [8.88, 10.03, 28.63], [8.93, 4.01, 28.52], [3.04, 10.02, 28.64], [9.16, 7.65, 28.26], [8.62, 0.38, 28.39], [2.7, 1.57, 28.35], [3.47, 6.42, 28.34], [0.53, 11.79, 27.73], [6.62, 2.32, 27.64], [5.71, 8.21, 27.66], [11.33, 5.75, 27.72], [4.3, 10.57, 27.59], [7.73, 4.72, 27.45], [10.17, 3.34, 27.47], [1.85, 9.51, 27.43], [1.65, 6.96, 27.1], [10.47, 1.12, 27.22], [4.57, 1.01, 27.15], [7.36, 6.88, 27.16], [0.21, 3.9, 27.3], [6.0, 10.05, 26.99], [5.99, 4.05, 27.3], [0.11, 9.99, 27.32], [4.51, 7.03, 27.04], [7.54, 0.95, 27.13], [1.69, 0.95, 27.04], [10.5, 7.17, 27.34], [7.82, 9.63, 26.59], [4.44, 3.22, 26.83], [1.72, 4.76, 26.8], [10.26, 10.69, 26.63], [11.49, 8.3, 26.58], [5.59, 5.72, 26.58], [6.35, 11.83, 26.68], [0.58, 2.23, 26.56], [2.81, 0.23, 25.91], [3.35, 7.7, 25.92], [8.7, 0.66, 25.79], [3.34, 9.97, 25.65], [8.75, 10.89, 25.79], [5.33, 9.78, 25.31]], "largest_force_eV_per_A": 0.037}, "notes_on_the_results": {"warnings": ["Y₃Al₅O₁₂'s bare levels, and so the dipole, are those of its partly filled plane, and may be far from a real surface's. So may the line-up, where the crystals hardly bond.", "The joined cell has rearranged, moving an atom of Se in SiSe₂ by 1.6 Å, and another search could end elsewhere."]}, "run_times": ["structure search with the learned potential PET-MAD and D3 (376 atoms): 1,573 s on 16 vCPUs (Intel Xeon).", "r²SCAN+rVV10 potentials and edges of a bulk crystal in our DFT code, 2 runs (6 to 80 atoms): 6 to 13 s each on 16 vCPUs (AMD EPYC).", "HSE06 band edges of a bulk crystal in our DFT code (6 atoms): 11 s on 16 vCPUs (AMD EPYC).", "HSE06 band edges of a bulk crystal in our DFT code (80 atoms): 28 s on 60 vCPUs (AMD EPYC).", "r²SCAN+rVV10 relaxation of a slab in our DFT code, 3 runs (96 to 376 atoms): 124 to 1,705 s each on 16 vCPUs (AMD EPYC, Intel Xeon).", "r²SCAN+rVV10 single point of a slab in our DFT code, 3 runs (96 to 376 atoms): 109 to 825 s each on 16 vCPUs (Intel Xeon)."]}